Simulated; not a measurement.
{"formula": "InAsS3", "space_group": "Pnma", "property": "phonon spectrum", "method": {"name": "harmonic phonons by finite displacements in r²SCAN+rVV10", "program": "The DFT code for the forces and phonopy 4.13 for the interpolation, with our own scripts for the force constants and sums", "known_error": "In our tests of r²SCAN on insulators without moments, the highest optical frequency at Γ, without any longitudinal shift, was typically 1.3% from the measured one (91 crystals) and the entropy at 298 K 1.2% (62), with nine in ten within about 6 and 4%, but one soft polar mode was 30% too low."}, "notes": ["The force constants are from frozen waves at 12 distinct wavevectors, on a superlattice that is at least 14 Å across.", "The LO–TO splitting is from Born charges and ε∞ found by perturbation theory with r²SCAN.", "The optical frequencies at Γ are without the shift of the longitudinal modes.", "The sums over the modes are given whether or not the crystal survives to each temperature, and leave out anharmonicity and thermal expansion.", "An instability between the calculated wavevectors could be missed, as could a weak one to a uniform strain.", "The Debye temperature is that of a Debye spectrum with the same mean frequency, and can lie far from the usual one, which rests on the sound waves.", "The dispersion's lines are in the reciprocal axes of the conventional cell, and run from Γ up to the wave that doubles the primitive cell. A point with * is interpolated, which is least sure for the lowest branches, and can make a real mode imaginary. At ζ = 0 the longitudinal modes have their shift for that direction.", "Wavevectors q are in the reciprocal axes of the conventional cell.", "The remaining notes are on the crystal's structure and ground state.", "The gap in r²SCAN+rVV10 is typically 20 to 30% too narrow, by our tests."], "structure": {"cell": {"a": 9.501, "b": 3.68, "c": 13.216}, "sites": [["In", "4c", 0.1467, 0.25, 0.0414], ["As", "4c", 0.0479, 0.25, 0.634], ["S", "4c", 0.0011, 0.25, 0.8794], ["S", "4c", 0.1583, 0.25, 0.4807], ["S", "4c", 0.3162, 0.25, 0.2001]], "relaxed_in": "r²SCAN+rVV10", "starting_structure": "a guess, made by putting other elements into another crystal's structure, and relaxing or resizing it with learned potentials"}, "values": {"has_imaginary_modes": false, "highest_frequency_cm-1": 366, "optical_frequencies_at_gamma_cm-1": [23, 35, 38, 57, 59, 64, 65, 66, 68, 73, 73, 74, 79, 82, 83, 86, 99, 140, 141, 153, 153, 166, 167, 176, 176, 177, 181, 184, 189, 189, 194, 210, 211, 237, 240, 240, 246, 248, 249, 257, 258, 260, 271, 279, 280, 295, 300, 314, 316, 323, 329, 331, 333, 339, 341, 355, 364], "highest_longitudinal_frequency_at_gamma_cm-1": 366, "frequencies_at_zone_boundary_cm-1": {"q = (0, 0, 1/2)": [17, 17, 24, 24, 28, 28, 56, 56, 65, 65, 67, 67, 75, 75, 76, 76, 83, 83, 95, 95, 140, 140, 153, 153, 166, 166, 178, 178, 180, 180, 183, 183, 192, 192, 210, 210, 239, 239, 243, 243, 252, 252, 258, 258, 267, 267, 277, 277, 300, 300, 320, 320, 330, 330, 333, 333, 339, 339, 365, 365], "q = (1/2, 0, 0)": [23, 23, 33, 33, 43, 43, 53, 53, 56, 56, 66, 66, 74, 74, 76, 76, 86, 86, 90, 90, 139, 139, 153, 153, 171, 171, 181, 181, 187, 187, 190, 190, 195, 195, 211, 211, 239, 239, 241, 241, 258, 258, 263, 263, 275, 275, 281, 281, 295, 295, 318, 318, 324, 324, 335, 335, 340, 340, 358, 358], "q = (1/2, 0, 1/2)": [24, 24, 30, 30, 46, 46, 50, 50, 56, 56, 68, 68, 75, 75, 76, 76, 86, 86, 88, 88, 139, 139, 153, 153, 171, 171, 180, 180, 187, 187, 190, 190, 196, 196, 211, 211, 239, 239, 243, 243, 257, 257, 258, 258, 275, 275, 277, 277, 302, 302, 317, 317, 324, 324, 336, 336, 340, 340, 358, 358], "q = (0, 1/2, 0)": [57, 57, 61, 61, 80, 80, 82, 82, 85, 85, 89, 89, 116, 116, 118, 118, 140, 140, 141, 141, 146, 146, 146, 146, 180, 180, 192, 192, 196, 196, 202, 202, 222, 222, 227, 227, 254, 254, 257, 257, 260, 260, 264, 264, 270, 270, 275, 275, 289, 289, 290, 290, 314, 314, 315, 315, 339, 339, 340, 340], "q = (0, 1/2, 1/2)": [57, 57, 60, 60, 80, 80, 82, 82, 86, 86, 89, 89, 116, 116, 118, 118, 140, 140, 141, 141, 145, 145, 147, 147, 181, 181, 191, 191, 195, 195, 201, 201, 221, 221, 228, 228, 253, 253, 259, 259, 262, 262, 263, 263, 269, 269, 275, 275, 283, 283, 294, 294, 313, 313, 316, 316, 339, 339, 340, 340], "q = (1/2, 1/2, 1/2)": [58, 58, 58, 58, 79, 79, 79, 79, 97, 97, 97, 97, 118, 118, 118, 118, 128, 128, 128, 128, 149, 149, 149, 149, 188, 188, 188, 188, 200, 200, 200, 200, 220, 220, 220, 220, 256, 256, 256, 256, 265, 265, 265, 265, 273, 273, 273, 273, 289, 289, 289, 289, 315, 315, 315, 315, 339, 339, 339, 339], "q = (1/2, 1/2, 0)": [58, 58, 58, 58, 78, 78, 78, 78, 97, 97, 97, 97, 118, 118, 118, 118, 128, 128, 128, 128, 150, 150, 150, 150, 188, 188, 188, 188, 200, 200, 200, 200, 220, 220, 220, 220, 256, 256, 256, 256, 264, 264, 264, 264, 273, 273, 273, 273, 289, 289, 289, 289, 315, 315, 315, 315, 339, 339, 339, 339]}, "dispersion_cm-1": {"(ζ, 0, 0)": {"ζ = 0": [0, 0, 0, 23, 35, 38, 57, 59, 65, 65, 66, 68, 73, 73, 73, 79, 82, 83, 86, 99, 141, 149, 153, 153, 166, 167, 176, 177, 177, 181, 189, 189, 194, 198, 210, 211, 237, 240, 246, 248, 249, 257, 258, 260, 271, 279, 280, 286, 296, 300, 314, 316, 323, 331, 332, 333, 339, 341, 355, 365], "ζ = 1/4*": [12, 23, 23, 28, 34, 41, 56, 58, 60, 62, 65, 66, 72, 74, 75, 77, 84, 85, 89, 93, 142, 143, 153, 153, 167, 170, 178, 181, 181, 182, 189, 192, 194, 196, 211, 211, 238, 240, 240, 246, 257, 258, 258, 261, 272, 278, 280, 285, 295, 298, 316, 317, 324, 327, 334, 334, 339, 341, 355, 363], "ζ = 1/2": [23, 23, 33, 33, 43, 43, 53, 53, 56, 56, 66, 66, 74, 74, 76, 76, 86, 86, 90, 90, 139, 139, 153, 153, 171, 171, 181, 181, 187, 187, 190, 190, 195, 195, 211, 211, 239, 239, 241, 241, 258, 258, 263, 263, 275, 275, 281, 281, 295, 295, 318, 318, 324, 324, 335, 335, 340, 340, 358, 358]}, "(0, ζ, 0)": {"ζ = 0": [0, 0, 0, 23, 35, 38, 57, 59, 64, 65, 66, 68, 73, 73, 73, 79, 82, 83, 86, 99, 140, 141, 153, 166, 167, 176, 177, 177, 178, 181, 184, 189, 194, 210, 211, 230, 237, 240, 246, 248, 249, 257, 258, 260, 271, 279, 280, 295, 297, 300, 314, 316, 323, 329, 331, 333, 339, 341, 355, 364], "ζ = 1/4": [47, 48, 54, 54, 55, 55, 59, 62, 64, 65, 81, 84, 102, 108, 109, 110, 114, 122, 122, 123, 136, 136, 148, 151, 151, 152, 186, 187, 196, 197, 204, 205, 208, 209, 234, 237, 246, 248, 260, 260, 260, 263, 267, 273, 280, 281, 283, 286, 289, 291, 296, 299, 304, 311, 312, 316, 336, 338, 348, 351], "ζ = 1/2": [57, 57, 61, 61, 80, 80, 82, 82, 85, 85, 89, 89, 116, 116, 118, 118, 140, 140, 141, 141, 146, 146, 146, 146, 180, 180, 192, 192, 196, 196, 202, 202, 222, 222, 227, 227, 254, 254, 257, 257, 260, 260, 264, 264, 270, 270, 275, 275, 289, 289, 290, 290, 314, 314, 315, 315, 339, 339, 340, 340]}, "(0, 0, ζ)": {"ζ = 0": [0, 0, 0, 23, 35, 38, 59, 64, 65, 66, 67, 68, 73, 73, 73, 79, 82, 83, 86, 99, 140, 141, 153, 153, 166, 167, 176, 177, 177, 181, 184, 189, 189, 194, 210, 211, 237, 240, 240, 248, 249, 251, 257, 258, 260, 272, 279, 280, 295, 306, 314, 323, 329, 331, 332, 333, 339, 341, 364, 366], "ζ = 1/4*": [10, 13, 15, 22, 32, 36, 56, 61, 65, 66, 66, 68, 74, 74, 75, 78, 82, 83, 89, 98, 140, 141, 153, 153, 166, 166, 177, 177, 179, 180, 182, 187, 190, 193, 210, 211, 238, 240, 241, 246, 251, 251, 257, 258, 262, 271, 278, 279, 297, 304, 316, 322, 329, 330, 333, 333, 339, 340, 364, 366], "ζ = 1/2": [17, 17, 24, 24, 28, 28, 56, 56, 65, 65, 67, 67, 75, 75, 76, 76, 83, 83, 95, 95, 140, 140, 153, 153, 166, 166, 178, 178, 180, 180, 183, 183, 192, 192, 210, 210, 239, 239, 243, 243, 252, 252, 258, 258, 267, 267, 277, 277, 300, 300, 320, 320, 330, 330, 333, 333, 339, 339, 365, 365]}}, "density_of_states": {"bin_width_cm-1": 20, "percent_of_modes": [0, 2, 8, 8, 6, 5, 6, 5, 3, 8, 6, 3, 7, 10, 7, 7, 5, 3, 0]}, "mean_frequency_cm-1": 192, "mean_frequency_by_element_cm-1": {"In": 121, "As": 143, "S": 232}, "debye_temperature_of_the_mean_frequency_K": 369, "widest_gap_cm-1": 0, "zero_point_energy_meV_per_atom": 35.7, "vibrational_free_energy_meV_per_atom": {"50 K": 35, "100 K": 31, "200 K": 13, "298 K": -16, "600 K": -145, "1000 K": -376}, "vibrational_entropy_J_per_K_mol_atoms": {"50 K": 4.1, "100 K": 11.1, "200 K": 23.4, "298 K": 32.2, "600 K": 48.8, "1000 K": 61.4}, "isochoric_heat_capacity_J_per_K_mol_atoms": {"50 K": 6.7, "100 K": 14.0, "200 K": 20.8, "298 K": 22.9, "600 K": 24.4, "1000 K": 24.7}, "isochoric_specific_heat_at_298_K_J_per_g_K": 0.4, "mean_on_site_force_constant_N_per_m": {"In": 139, "As": 127, "S": 114}, "rms_displacement_along_one_axis_at_298_K_Å": {"In": 0.122, "As": 0.134, "S": 0.123}, "rms_displacement_along_one_axis_at_0_K_Å": {"In": 0.042, "As": 0.049, "S": 0.055}, "rms_displacement_by_axis_at_298_K_Å": {"In": {"a": 0.118, "b": 0.095, "c": 0.146}, "As": {"a": 0.13, "b": 0.107, "c": 0.161}, "S": {"a": 0.133, "b": 0.103, "c": 0.129}}}, "ground_state": {"method": "r²SCAN+rVV10", "program": "dft", "energy_above_hull_meV_per_atom": 43, "magnetic_order": "none"}, "notes_on_the_results": {"notes": ["The zone's boundary is listed only where a wave doubles the cell. The softest mode there has 37% of its kinetic energy on In, 34% on S and 29% on As, and moves the atoms mostly along a.", "The spectrum has no gap wider than 6 cm⁻¹.", "The remaining notes are on the crystal's structure and ground state.", "An estimate puts this formula's other structure higher. It rests on a stored DFT result in the DFT code's r²SCAN, shifted by a fit to the scale of the DFT code's r²SCAN+rVV10. Only the shift depends on a structure that a learned potential relaxed."]}, "run_times": {"this_property": ["r²SCAN+rVV10 single point, 83 runs: from 15 s (20 atoms, 64 k-points) to 60 s (40 atoms, 32 k-points) on 16 vCPUs, summing to 48 min.", "r²SCAN+rVV10 single point, 32 runs (80 atoms, 16 k-points): 43 s to 3.7 min each on 16 vCPUs, summing to 49 min.", "r²SCAN DFPT permittivity and Born charges with their ground state (20 atoms, 60 k-points, further k-points of its own for the field's response): 2.1 min on 16 vCPUs (AMD EPYC).", "phonopy, phonon spectrum and thermal properties from given force constants (20 atoms): 3 s on 4 vCPUs (AMD EPYC).", "phonopy, phonon density of states from given force constants (20 atoms): 2 s on 4 vCPUs (AMD EPYC).", "phonopy, phonon dispersion from given force constants (20 atoms): 2 s on 4 vCPUs (AMD EPYC).", "Together these used 26 vCPU-hours."]}}